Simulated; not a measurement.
{"material": "F-43m GaSb(100) on Fm-3m MgSe(100)", "family": "junctions of semiconductors and insulators", "design": {"substrate": "MgSe", "film": "GaSb", "fit": 1}, "method": "One abrupt interface between two stoichiometric slabs in vacuum, at 0 K, with the film strained to the substrate. Indices are on the axes of each space group's standard setting. Each crystal was relaxed beforehand in r²SCAN+rVV10 in VASP. The learned potential PET-MAD ranked its faces and endings, and with D3 chose the arrangement, and but for magnetic metals and some other magnets set the film's thinning and inner displacements and each slab's far face, which DFT holds as they are. r²SCAN+rVV10 in our DFT code (PAW, 480 eV, dipole correction) relaxed up to 6 Å on each side of the interface, and the same atoms of each slab alone, for up to three pairs of endings. The values are those of the pair with the highest work of separation less the cost of its two cuts, which is the potential's less what the bare slabs gain in DFT. Band edges are those of the unstrained bulk crystals in HSE06, plus any spin–orbit shift from r²SCAN in VASP, lined up by the atoms' potentials in each slab's middle, and followed to the interface along any field there.", "check_against_measurements": {"summary": "The valence offsets were compared with published measurements on 103 pairs, whatever face was measured, and the conduction offsets on 40, many of them derived from measured gaps. They were 0.91 and 0.93 eV off (root mean square). Half of the valence offsets were within 0.38 eV, but 19 missed by over 1 eV, and the worst by 3.9 eV. Sorted afterwards, those with a face that is said to be made neutral by a partly filled plane, or with a warning of a field, did no better than predicting no change, and those with a gap of over 6 eV were about 1.2 eV off. The work and the dipole are unchecked. About a fifth of the library was added after this comparison: most of its magnets, ordered alloys and semimetals, every crystal of over 24 atoms, and those with Pr, Nd or a noble gas.", "properties": {"valence offset": {"bar": "missed, with a mean error in a change of 0.92 eV, against a bar of 0.35 and 1.76 for predicting no change", "least_change_taken_as_resolved": "0.95 eV"}, "conduction offset": {"bar": "missed, with a mean error in a change of 0.70 eV, against a bar of 0.35 and 1.42 for predicting no change", "least_change_taken_as_resolved": "0.95 eV"}}}, "known_limit": "Our DFT code often warns that a k-mesh, which is shifted off Γ, lacks the crystal's symmetry. For 107 bulk crystals with that warning, the HSE06 gaps were within 0.1 eV of VASP's. Its effect on the slabs is untested.", "warnings": ["Nothing tests how far the two crystals would react in time, or whether this interface could be grown. Other faces, endings or oxygen contents can give very different values."], "caution": "Some of these results are doubtful; see the notes after them.", "substrate": {"formula": "MgSe", "space_group": "Fm-3m", "lattice_lengths_A": [5.451, 5.451, 5.451], "face": "(100)", "cells_in_the_ending": 1, "outer_planes_before_relaxing": "MgSe, MgSe at 2.7 Å", "on_the_relaxed_bare_face": "each element's outermost atom lies at a depth of 0.0 Å for Se and 0.2 Å for Mg", "hse06_gap_eV": 2.54, "r2scan_rvv10_gap_without_spin_orbit_coupling_eV": 2.47, "spin_orbit_coupling_included": true, "bare_ionisation_energy_eV": 5.5, "bare_electron_affinity_eV": 2.96}, "film": {"formula": "GaSb", "space_group": "F-43m", "lattice_lengths_A": [6.11, 6.11, 6.11], "face": "(100)", "cells_in_the_ending": 2, "outer_planes_before_relaxing": "Ga, Sb₂ at 1.5 Å", "on_the_relaxed_bare_face": "each element's outermost atom lies at a depth of 0.0 Å for Ga and 0.1 Å for Sb", "note": "The lattice lengths are the unstrained crystal's, and the bare levels the strained film's.", "hse06_gap_eV": 0.61, "r2scan_rvv10_gap_without_spin_orbit_coupling_eV": 0.49, "spin_orbit_coupling_included": true, "bare_ionisation_energy_eV": 4.33, "bare_electron_affinity_eV": 3.72}, "fit": "4 cells of GaSb(100) on 5 of MgSe(100), with [01-1] along [01-3], in 74.3 Å² and 134 atoms; the film is strained by −0.2% and −0.2% in the plane and +0.4% along its normal", "values": {"valence_offset_eV": 1.91, "conduction_offset_eV": -0.01, "work_of_separation_J_per_m2": 0.37, "shortest_distance_across_A": 2.69, "interface_dipole_eV": 0.74, "alignment": "between types I and II, as the two conduction edges are nearly level"}, "standard_errors": {}, "definitions": {"valence_offset_eV": "The film's valence edge less the substrate's.", "conduction_offset_eV": "The film's conduction edge less the substrate's.", "work_of_separation_J_per_m2": "The energy to part the interface into two relaxed slabs, with the film still strained.", "shortest_distance_across_A": "The shortest distance between an atom of the substrate and one of the film.", "interface_dipole_eV": "How far joining raises the film's levels against the substrate's, from where a common vacuum level puts them."}, "search": ["the learned potential PET-MAD, with D3's dispersion, relaxed 32 placings of 2 pairs of endings, and has a work of separation of 0.41 J/m² for this one", "MgSe ends, before relaxing and in one cell of its face, in MgSe, MgSe at 2.7 Å", "GaSb(100) is made neutral by a partly filled outer plane, and ends, before relaxing and in 2 cells of its face, in Ga, Sb₂ at 1.5 Å"], "other_endings": ["in the same DFT with GaSb ending in Sb, Ga₂ at 1.5 Å, which ranks 0.31 J/m² behind: valence offset +1.45 eV, conduction offset −0.47 eV, dipole +0.98 eV and work of separation 0.32 J/m², with a bare ionisation energy of 5.04 eV for GaSb and Sb–Se nearest across (its joined cell's furthest atom, of Sb, moved 1.02 Å; less sure, for states deep in a bare slab's gap)"], "bonding": "shortest distance across 2.69 Å (Ga–Se, the film's atom first); contacts within 1.17 times their covalent radii and 0.7 Å of both atoms' shortest: Ga–Se 2.7 per nm² at 2.69 Å, Sb–Mg 2.7 per nm² at 3.09 Å", "structure": {"cell_A": [[3.854, 7.709, 0.0], [-7.709, 3.854, 0.0], [0.0, 0.0, 56.0]], "symbols": "Mg Se Mg Se Mg Se Mg Se Mg Se Mg Se Mg Se Mg Se Mg Se Mg Se Mg Se Mg Se Mg Se Mg Se Mg Se Mg Se Mg Se Mg Se Mg Se Mg Se Mg Se Mg Se Mg Se Mg Se Mg Se Mg Se Mg Se Mg Se Mg Se Mg Se Mg Se Mg Se Mg Se Mg Se Mg Se Ga Sb Sb Ga Ga Sb Sb Ga Ga Sb Sb Ga Ga Sb Sb Ga Ga Sb Sb Ga Ga Sb Sb Ga Ga Sb Sb Ga Ga Sb Sb Ga Ga Sb Sb Ga Ga Sb Sb Ga Ga Sb Sb Ga Ga Sb Sb Ga Ga Sb Sb Ga Ga Sb Sb Ga Ga Sb Sb Ga Ga Sb Sb Ga", "substrate_atoms": 70, "positions_from_the_learned_potential_A": [[-3.85, 7.71, 7.44], [-1.92, 5.77, 7.23], [-1.93, 5.78, 9.96], [-3.86, 7.71, 10.07], [-3.85, 7.71, 12.76], [-1.93, 5.78, 12.76], [-1.93, 5.78, 15.48], [-3.85, 7.71, 15.48], [-3.85, 7.71, 18.21], [-1.93, 5.78, 18.21], [-1.9, 5.76, 20.93], [-3.89, 7.68, 20.88], [-3.86, 3.86, 23.54], [-1.93, 5.81, 23.6], [-3.85, 11.56, 7.44], [-1.92, 9.63, 7.23], [-1.93, 9.64, 9.96], [3.85, 7.71, 10.07], [-3.85, 11.56, 12.76], [-1.93, 9.64, 12.76], [-1.93, 9.64, 15.48], [-3.85, 11.56, 15.48], [-3.85, 11.56, 18.21], [-1.93, 9.64, 18.21], [-1.96, 9.66, 20.93], [-0.0, 0.06, 21.07], [-3.79, 7.76, 23.44], [-1.92, 9.62, 23.6], [0.01, 3.85, 7.44], [-5.78, 5.77, 7.23], [-5.78, 5.78, 9.96], [-0.0, 3.85, 10.07], [0.0, 3.85, 12.76], [-5.78, 5.78, 12.76], [-5.78, 5.78, 15.48], [0.0, 3.85, 15.48], [0.0, 3.85, 18.21], [-5.78, 5.78, 18.21], [-5.81, 5.78, 20.85], [0.0, 3.79, 21.08], [-3.86, 11.46, 23.89], [-5.69, 5.76, 24.01], [0.01, 7.71, 7.44], [1.93, 5.77, 7.23], [1.93, 5.78, 9.96], [-0.0, 7.71, 10.07], [0.0, 7.71, 12.76], [1.93, 5.78, 12.76], [1.93, 5.78, 15.48], [0.0, 7.71, 15.48], [0.0, 7.71, 18.21], [1.93, 5.78, 18.21], [1.93, 5.78, 20.98], [0.04, 7.74, 20.88], [0.0, 3.97, 23.89], [1.92, 5.78, 23.69], [-3.85, 3.85, 7.44], [-1.92, 1.92, 7.23], [-1.93, 1.93, 9.96], [-3.86, 3.85, 10.07], [-3.85, 3.85, 12.76], [-1.93, 1.93, 12.76], [-1.93, 1.93, 15.48], [-3.85, 3.85, 15.48], [-3.85, 3.85, 18.21], [-1.93, 1.93, 18.21], [-1.9, 1.93, 20.85], [-3.86, 3.85, 20.93], [-0.07, 7.67, 23.44], [-2.03, 1.95, 24.01], [-0.96, 4.83, 48.77], [0.15, 7.06, 48.67], [-2.08, 2.6, 48.66], [-0.0, 1.93, 47.06], [-3.86, 3.86, 47.06], [-0.98, 9.65, 45.48], [2.89, 7.71, 45.48], [-2.9, 10.6, 43.96], [0.96, 8.68, 43.96], [-0.01, 6.75, 42.42], [-1.93, 2.89, 42.42], [-1.93, 7.71, 40.89], [1.92, 5.79, 40.89], [-0.97, 9.64, 39.36], [2.88, 7.71, 39.36], [-0.97, 4.82, 37.82], [0.96, 8.68, 37.82], [-0.01, 6.75, 36.29], [-1.93, 2.89, 36.29], [-1.93, 7.71, 34.76], [-3.86, 3.86, 34.76], [-0.97, 9.64, 33.22], [2.88, 7.71, 33.22], [-0.97, 4.82, 31.69], [0.96, 8.68, 31.69], [0.02, 6.76, 30.15], [-1.92, 2.87, 30.2], [-0.01, 1.93, 28.58], [-3.86, 3.86, 28.71], [-1.17, 9.8, 27.12], [3.26, 7.56, 26.99], [1.18, 8.97, 26.38], [-2.89, 10.61, 48.77], [-5.63, 5.13, 48.67], [-4.01, 8.38, 48.66], [-1.93, 7.71, 47.06], [1.92, 5.79, 47.06], [0.95, 3.87, 45.48], [-2.89, 5.79, 45.48], [-0.97, 4.82, 43.96], [-4.83, 6.75, 43.96], [-5.79, 4.82, 42.42], [-3.86, 8.68, 42.42], [-0.01, 1.93, 40.89], [-3.86, 3.86, 40.89], [0.96, 3.86, 39.36], [-2.9, 5.79, 39.36], [-2.9, 10.6, 37.82], [-4.83, 6.75, 37.82], [-5.79, 4.82, 36.29], [-3.86, 8.68, 36.29], [-0.01, 1.93, 34.76], [1.92, 5.79, 34.76], [0.96, 3.86, 33.22], [-2.9, 5.79, 33.22], [-2.9, 10.6, 31.69], [-4.83, 6.75, 31.69], [-5.81, 4.85, 30.19], [-3.89, 8.67, 30.15], [-1.94, 7.72, 28.61], [1.92, 5.78, 28.53], [0.58, 4.01, 26.99], [-2.7, 5.63, 27.11], [-5.04, 6.47, 26.38]], "relaxed_positions_A": [[-3.85, 7.71, 7.44], [-1.92, 5.77, 7.23], [-1.93, 5.78, 9.96], [-3.86, 7.71, 10.07], [-3.85, 7.71, 12.76], [-1.93, 5.78, 12.76], [-1.93, 5.78, 15.48], [-3.85, 7.71, 15.48], [-3.85, 7.71, 18.21], [-1.93, 5.78, 18.21], [-1.89, 5.76, 20.94], [-3.89, 7.68, 20.86], [-3.86, 3.86, 23.57], [-1.92, 5.81, 23.57], [-3.85, 11.56, 7.44], [-1.92, 9.63, 7.23], [-1.93, 9.64, 9.96], [3.85, 7.71, 10.07], [-3.85, 11.56, 12.76], [-1.93, 9.64, 12.76], [-1.93, 9.64, 15.48], [-3.85, 11.56, 15.48], [-3.85, 11.56, 18.21], [-1.93, 9.64, 18.21], [-1.96, 9.66, 20.94], [-0.01, 0.05, 21.02], [-3.8, 7.75, 23.46], [-1.93, 9.61, 23.57], [0.01, 3.85, 7.44], [-5.78, 5.77, 7.23], [-5.78, 5.78, 9.96], [-0.0, 3.85, 10.07], [0.0, 3.85, 12.76], [-5.78, 5.78, 12.76], [-5.78, 5.78, 15.48], [0.0, 3.85, 15.48], [0.0, 3.85, 18.21], [-5.78, 5.78, 18.21], [-5.81, 5.77, 20.94], [0.01, 3.81, 21.02], [-3.86, 11.47, 23.95], [-5.7, 5.76, 23.94], [0.01, 7.71, 7.44], [1.93, 5.77, 7.23], [1.93, 5.78, 9.96], [-0.0, 7.71, 10.07], [0.0, 7.71, 12.76], [1.93, 5.78, 12.76], [1.93, 5.78, 15.48], [0.0, 7.71, 15.48], [0.0, 7.71, 18.21], [1.93, 5.78, 18.21], [1.93, 5.78, 21.01], [0.03, 7.74, 20.86], [-0.0, 3.95, 23.95], [1.93, 5.78, 23.68], [-3.85, 3.85, 7.44], [-1.92, 1.92, 7.23], [-1.93, 1.93, 9.96], [-3.86, 3.85, 10.07], [-3.85, 3.85, 12.76], [-1.93, 1.93, 12.76], [-1.93, 1.93, 15.48], [-3.85, 3.85, 15.48], [-3.85, 3.85, 18.21], [-1.93, 1.93, 18.21], [-1.91, 1.94, 20.94], [-3.86, 3.86, 20.92], [-0.05, 7.67, 23.46], [-2.02, 1.95, 23.94], [-0.96, 4.83, 48.8], [0.15, 7.06, 48.7], [-2.08, 2.6, 48.69], [-0.0, 1.94, 47.09], [-3.86, 3.86, 47.08], [-0.98, 9.65, 45.51], [2.9, 7.72, 45.51], [-2.9, 10.61, 43.98], [0.96, 8.68, 43.98], [-0.01, 6.75, 42.45], [-1.93, 2.9, 42.45], [-1.93, 7.72, 40.92], [1.92, 5.79, 40.92], [-0.97, 9.64, 39.38], [2.88, 7.72, 39.38], [-0.97, 4.82, 37.85], [0.96, 8.68, 37.85], [-0.01, 6.75, 36.32], [-1.93, 2.9, 36.32], [-1.93, 7.72, 34.78], [-3.86, 3.86, 34.78], [-0.97, 9.64, 33.25], [2.88, 7.72, 33.25], [-0.97, 4.82, 31.72], [0.96, 8.68, 31.72], [0.01, 6.77, 30.15], [-1.92, 2.87, 30.21], [-0.01, 1.93, 28.62], [-3.86, 3.86, 28.73], [-1.23, 9.84, 27.08], [3.27, 7.56, 26.99], [1.14, 8.97, 26.45], [-2.89, 10.61, 48.8], [-5.63, 5.13, 48.7], [-4.01, 8.38, 48.69], [-1.93, 7.72, 47.09], [1.92, 5.79, 47.08], [0.95, 3.87, 45.51], [-2.89, 5.79, 45.51], [-0.97, 4.82, 43.98], [-4.82, 6.75, 43.98], [-5.79, 4.82, 42.45], [-3.86, 8.68, 42.45], [-0.01, 1.93, 40.92], [-3.86, 3.86, 40.92], [0.96, 3.86, 39.38], [-2.9, 5.79, 39.38], [-2.9, 10.61, 37.85], [-4.82, 6.75, 37.85], [-5.79, 4.82, 36.32], [-3.86, 8.68, 36.32], [-0.01, 1.93, 34.78], [1.92, 5.79, 34.78], [0.96, 3.86, 33.25], [-2.9, 5.79, 33.25], [-2.9, 10.61, 31.72], [-4.82, 6.75, 31.72], [-5.8, 4.85, 30.21], [-3.88, 8.66, 30.15], [-1.94, 7.72, 28.61], [1.92, 5.79, 28.56], [0.57, 4.01, 26.99], [-2.64, 5.59, 27.08], [-5.01, 6.46, 26.45]], "largest_force_eV_per_A": 0.056}, "notes_on_the_results": {"warnings": ["GaSb's bare levels, and so the dipole, are those of its partly filled plane, and may be far from a real surface's. So may the line-up, where the crystals hardly bond.", "Alone, the slab of GaSb has rearranged, moving an atom of Ga by 1.3 Å, much as in the joined cell. Its bare levels are that slab's, and the work is measured against it."]}, "run_times": ["structure search with the learned potential PET-MAD and D3 (134 atoms): 195 s on 16 vCPUs (AMD EPYC).", "r²SCAN+rVV10 potentials and edges of a bulk crystal in our DFT code, 2 runs (2 atoms): 4 to 5 s each on 16 vCPUs (AMD EPYC).", "HSE06 band edges of a bulk crystal in our DFT code, 2 runs (2 atoms): 6 to 8 s each on 16 vCPUs (AMD EPYC).", "r²SCAN+rVV10 relaxation of a slab in our DFT code, 5 runs (64 to 134 atoms): 59 to 317 s each on 16 vCPUs (AMD EPYC, Intel Xeon).", "r²SCAN+rVV10 single point of a slab in our DFT code, 5 runs (64 to 134 atoms): 134 to 912 s each on 16 vCPUs (Intel Xeon)."]}